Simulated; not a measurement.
{"formula": "Ta6PtIn", "space_group": "Pm-3", "property": "orbital make-up of the electronic states", "method": {"name": "r²SCAN, with Löwdin's projections of the states", "program": "our DFT code", "known_error": "In our tests on 61 crystals, our DFT code and VASP agreed within 0.05 eV on a centre and 1 point on a share nine times in ten, but another choice of orbitals often changes a share by 10 to 60% of itself, and typically moves a centre by 0.1 eV, or by 0.3 for an early metal's d and 0.7 for a metal's p."}, "notes": ["Our DFT code projects the states on free atoms' orbitals, made orthogonal by Löwdin's method, and our own script averages over energy, so counts and shares are approximate.", "A shell's centre is the mean energy of the middle 80% of its filled states, over all its element's atoms, and its marks are the means around their 10% and 90% points. Its count includes its share of the bonds, so a formally empty shell has one too.", "Energies are from the Fermi level, and states are counted down to −12 eV, or −17 for Ta 5d, In 5s and In 5p. A shell may have gaps between its marks, so its centre is a mean and needn't be a level. Weight in a distant band can pull a mark far out, and the centre too.", "Densities of states are of both spins, and are converged to about 5%, except beside narrow peaks and in dips. Those at the Fermi level are averaged over about 0.1 eV, so beside a steep edge they take in its tail.", "The rest of the states lies in shells that aren't named, such as most elements' outer s, or in no orbital, as between the atoms. Most metals' empty p shells aren't projected on, so their neighbours' counts and shares take in part of that weight.", "These states are calculated without spin–orbit coupling, which would split In 5p, Pt 5d and Ta 5d."], "structure": {"cell": {"a": 5.228}, "sites": [["Ta", "6f", 0.2454, 0, 0.5], ["Pt", "1a", 0, 0, 0], ["In", "1b", 0.5, 0.5, 0.5]], "relaxed_in": "r²SCAN", "starting_structure": "a guess, made by putting other elements into a structure that a learned potential had relaxed, and scaling its cell"}, "values": {"filled_shells": {"Ta 5d": {"electrons_per_atom": 4.0, "centre_eV": -2.3, "lower_mark_eV": -5.2, "upper_mark_eV": -0.5}, "Pt 5d": {"electrons_per_atom": 8.7, "centre_eV": -4.52, "lower_mark_eV": -5.4, "upper_mark_eV": -2.5}, "In 5s": {"electrons_per_atom": 1.0, "centre_eV": -7.24, "lower_mark_eV": -8.7, "upper_mark_eV": -3.4}, "In 5p": {"electrons_per_atom": 2.5, "centre_eV": -3.51, "lower_mark_eV": -6.1, "upper_mark_eV": -1.3}}, "states_at_the_fermi_level_per_eV_per_atom": 1.32, "mean_states_per_eV_per_atom_in_ranges_from_the_fermi_level": {"−1.5 to 0 eV": 0.76, "−0.3 to 0 eV": 0.95, "0 to 0.3 eV": 1.3, "0 to 1.5 eV": 0.65}, "shares_at_the_fermi_level_percent": {"Ta 5d": 81, "Pt 5d": 6, "In 5p": 2, "the rest": 10}, "states_at_the_fermi_level_per_eV_per_atom_of_its_element": {"Ta 5d": 1.43, "Pt 5d": 0.6, "In 5s": 0.044, "In 5p": 0.22}}, "ground_state": {"method": "r²SCAN", "program": "our DFT code", "energy_above_hull_meV_per_atom": 82, "magnetic_order": "none"}, "notes_on_the_results": {"notes": ["Within 1.5 eV of the Fermi level the density of states, per eV and atom and averaged over about 0.1 eV, is highest (1.38) at +0.10 eV. It stays above half of that from −0.28 to +0.58 eV. Within 1.5 eV of the Fermi level it is lowest (0.23) at +1.40 eV."]}, "run_times": {"this_property": ["Our DFT code, r²SCAN single point with density of states (8 atoms, 7×7×7 k-mesh, 13×13×13 k-mesh for the density of states): 24 s on 4 vCPUs (AMD EPYC)."]}}